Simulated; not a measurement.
{"formula": "Pd2HfSb", "space_group": "P6_3/mmc", "property": "Bader charges", "method": {"name": "r²SCAN, with Bader's analysis of the density", "program": "our DFT code", "known_error": "In our tests on over 100 crystals, our DFT code's and VASP's mean charges of an element differed by 0.01 e in the median, and by about 0.3 e at most, in perchlorates, where our DFT code's match a calculation with all the electrons."}, "notes": ["A Bader charge is not an oxidation state: in a salt it's usually smaller, and in an alloy it also counts how the atoms share the space.", "Our own script averages the atoms' charges, and gives any maximum of the density on a bond between two like atoms of a non-metal or metalloid to those atoms.", "Electrons between the atoms, as in an electride, count as an atom's unless the density has a maximum there.", "The values leave out spin–orbit coupling."], "structure": {"cell": {"a": 4.431, "c": 8.695}, "sites": [["Pd", "4f", "1/3", "2/3", 0.5951], ["Hf", "2c", "1/3", "2/3", 0.25], ["Sb", "2a", 0, 0, 0]], "relaxed_in": "r²SCAN", "starting_structure": "a guess, made by putting other elements into another crystal's structure, and relaxing or resizing it with learned potentials"}, "values": {"mean_charges_e": {"Pd": -0.89, "Hf": 1.8, "Sb": -0.01}, "mean_basin_volumes_Å3": {"Pd": 18.8, "Hf": 14.5, "Sb": 21.7}}, "ground_state": {"method": "r²SCAN", "program": "our DFT code", "energy_above_hull_meV_per_atom": 131, "magnetic_order": "none"}, "run_times": {"this_property": ["Our DFT code, r²SCAN single point with Bader charges (8 atoms, 726 k-points): 49 s on 4 vCPUs (Intel Xeon)."]}}